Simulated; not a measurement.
{"series": "Adsorption of the compounds MCl4 on Si(100)-(2×1), with one NH₂ and one H on each dimer, and every NH₂ on the same side of the row, beyond DFT", "what_changes": "the central atom M", "about": "These values are gathered from the members' own records, and the series may have further members that aren't given here. A pair of members is compared in the methods that have both. The methods disagree on it if two put it in opposite orders, each by more than any stated margin, and it's otherwise too close to tell if one is within that margin. Signs are counted likewise. A percentage is null where the mean size is within the margin. Agreement between methods doesn't show that they're right.", "quantities": [{"quantity": "adsorption energy, in eV", "methods_and_checks": ["Plane-wave PAW DFT, with one adsorbate in a periodic slab's cell. A learned potential proposed the poses, r²SCAN+rVV10 relaxed the best, and the other functionals took its lowest structure, which they relaxed again on metals and left as it was elsewhere, so another form may be lower in them. Each value is for the lowest structure found in which the adsorbate stays whole, counted from the clean slab and the free adsorbate, and is negative for binding. A member that reacted in every start, or in effect in its lowest structure, is missing. Reactions weren't searched for and no barrier was calculated, so a member with no remark on a lower product may be only metastable too. Members can also differ in their cell, as each one's coverage shows, and unlike surfaces in their slab's thickness and in how fully they're ended. The methods beyond DFT are single points on r²SCAN+rVV10's structures. The RPA takes the whole slab and PBEsol's orbitals, and rSE adds renormalised single excitations. A CCSD(T)-corrected value is RPA+rSE's on the slab, or failing that r²SCAN+rVV10's, plus CCSD(T)'s difference from it on a capped cluster."], "members": [{"member": "SiCl4", "note": "0.8 per nm²; Si bonded to the surface's N at 1.99 Å; in r²SCAN+rVV10 its class is unchecked against measurements; in CCSD(T) its class is unchecked against measurements", "CCSD(T)-corrected": -0.39, "RPA+rSE": -0.49, "RPA": -0.26, "r²SCAN+rVV10": -0.41, "rev-vdW-DF2": -0.38, "RPBE-D3": -0.29, "HSE06-D3": -0.56, "ωB97M-V": -0.54}, {"member": "HfCl4", "note": "0.8 per nm²; Hf bonded to the surface's N at 2.41 Å; in r²SCAN+rVV10 its class is unchecked against measurements; in CCSD(T) its class is unchecked against measurements", "CCSD(T)-corrected": -1.96, "RPA+rSE": -1.97, "RPA": -1.78, "r²SCAN+rVV10": -1.83, "rev-vdW-DF2": -1.6, "RPBE-D3": -1.55, "HSE06-D3": -2.0, "ωB97M-V": -2.06}], "agreement": {"margin": 0.05, "all methods": {"on_each_member's_sign": {"agree": 2, "disagree": 0}, "on_each_pair's_order": {"agree": 1, "disagree": 0}}, "RPA+rSE against CCSD(T)-corrected": {"on_each_member's_sign": {"agree": 2, "disagree": 0}, "on_each_pair's_order": {"agree": 1, "disagree": 0}, "mean_difference": -0.055, "mean_absolute_difference_as_percent_of_the_mean_size": 4.7, "mean_absolute_difference_in_changes_between_members_as_percent_of_their_mean_size": 5.7}, "RPA against CCSD(T)-corrected": {"on_each_member's_sign": {"agree": 2, "disagree": 0}, "on_each_pair's_order": {"agree": 1, "disagree": 0}, "mean_difference": 0.155, "mean_absolute_difference_as_percent_of_the_mean_size": 13.2, "mean_absolute_difference_in_changes_between_members_as_percent_of_their_mean_size": 3.2}, "r²SCAN+rVV10 against CCSD(T)-corrected": {"on_each_member's_sign": {"agree": 2, "disagree": 0}, "on_each_pair's_order": {"agree": 1, "disagree": 0}, "mean_difference": 0.055, "mean_absolute_difference_as_percent_of_the_mean_size": 6.4, "mean_absolute_difference_in_changes_between_members_as_percent_of_their_mean_size": 9.6}, "rev-vdW-DF2 against CCSD(T)-corrected": {"on_each_member's_sign": {"agree": 2, "disagree": 0}, "on_each_pair's_order": {"agree": 1, "disagree": 0}, "mean_difference": 0.185, "mean_absolute_difference_as_percent_of_the_mean_size": 15.7, "mean_absolute_difference_in_changes_between_members_as_percent_of_their_mean_size": 22.3}, "RPBE-D3 against CCSD(T)-corrected": {"on_each_member's_sign": {"agree": 2, "disagree": 0}, "on_each_pair's_order": {"agree": 1, "disagree": 0}, "mean_difference": 0.255, "mean_absolute_difference_as_percent_of_the_mean_size": 21.7, "mean_absolute_difference_in_changes_between_members_as_percent_of_their_mean_size": 19.7}, "HSE06-D3 against CCSD(T)-corrected": {"on_each_member's_sign": {"agree": 2, "disagree": 0}, "on_each_pair's_order": {"agree": 1, "disagree": 0}, "mean_difference": -0.105, "mean_absolute_difference_as_percent_of_the_mean_size": 8.9, "mean_absolute_difference_in_changes_between_members_as_percent_of_their_mean_size": 8.3}, "ωB97M-V against CCSD(T)-corrected": {"on_each_member's_sign": {"agree": 2, "disagree": 0}, "on_each_pair's_order": {"agree": 1, "disagree": 0}, "mean_difference": -0.125, "mean_absolute_difference_as_percent_of_the_mean_size": 10.6, "mean_absolute_difference_in_changes_between_members_as_percent_of_their_mean_size": 3.2}}}]}